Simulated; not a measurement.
{"formula": "Sr4SnAt4", "space_group": "C2/m", "property": "Bader charges", "method": {"name": "r²SCAN+rVV10, with Bader's analysis of the density", "program": "our DFT code", "known_error": "In our tests on over 100 crystals, our DFT code's and VASP's mean charges of an element differed by 0.01 e in the median, and by about 0.3 e at most, in perchlorates, where our DFT code's match a calculation with all the electrons."}, "notes": ["A Bader charge is not an oxidation state: in a salt it's usually smaller, and in an alloy it also counts how the atoms share the space.", "Our own script averages the atoms' charges, and gives any maximum of the density on a bond between two like atoms of a non-metal or metalloid to those atoms.", "The values leave out spin–orbit coupling.", "The remaining notes are on the crystal's structure and ground state.", "Nearly all the compounds of At from which the hull is built are copies of like elements' compounds, so a missing competing phase is likelier than usual.", "Spin–orbit coupling, left out unless a result names it, is strong in At. In our r²SCAN tests it raised four astatides' formation energies by 0.2 eV per At atom, lowered KAtF₄'s by as much, and narrowed the astatides' gaps by up to 0.9 eV."], "caution": "The crystal's structure or ground state is in some doubt; see the notes after the results.", "structure": {"cell": {"a": 15.951, "b": 4.88, "c": 11.686, "beta": 119.26}, "sites": [["Sr", "4i", 0.1825, 0, 0.2838], ["Sr", "4i", 0.4119, 0, 0.089], ["Sn", "2a", 0, 0, 0], ["At", "4i", 0.1903, 0, 0.7874], ["At", "4i", 0.3953, 0, 0.5809]], "relaxed_in": "r²SCAN+rVV10", "starting_structure": "a guess, made by putting other elements into a known structure and scaling its cell"}, "values": {"mean_charges_e": {"Sr": 1.42, "Sn": -2.39, "At": -0.82}, "mean_basin_volumes_Å3": {"Sr": 22.3, "Sn": 61.6, "At": 60.7}}, "ground_state": {"method": "r²SCAN+rVV10", "program": "our DFT code", "energy_above_hull_meV_per_atom": 0, "magnetic_order": "none"}, "notes_on_the_results": {"notes": ["The remaining notes are on the crystal's structure and ground state.", "At its size, the gap in r²SCAN+rVV10 is typically 20 to 40% too narrow, by our tests, and can be under half the real one."]}, "run_times": {"this_property": ["Our DFT code, r²SCAN+rVV10 single point with Bader charges (9 atoms, 108 k-points): 21 s on 16 vCPUs (Intel Xeon)."]}}